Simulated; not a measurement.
{"subject": "Diffusion of Mg in place of Si, with one Si vacancy, along the (131) twin boundary of TiSi2 (C54)", "series": ["Vacancies, alone or with a guest, diffusing along the (131) twin boundary of TiSi2 (C54), in which the moving element changes", "Diffusion of Mg in place of Si, with one Si vacancy, along grain boundaries of TiSi2 (C54), in which the boundary changes"], "method": "Plane-wave PAW r²SCAN, at a cutoff of 360 eV, with no spin–orbit coupling, zero-point energy, tunnelling or entropy. The periodic cell has 144 sites and one defect, 8.3 Å from its images. Its size is fixed, as are the atoms at its second boundary, 13.7 Å away. The perfect crystal's cell has 96 sites, and meshes that are about as dense. A learned potential proposed the defect's forms and the hops between them, some of several atoms at once, within about 4.5 Å of the boundary. An optimiser of ours then relaxed on r²SCAN's forces the forms that might be lowest, and the forms and saddles of the lowest routes, aiming at 0.03 eV/Å, on 5 k-points and with a Gaussian smearing of 0.25 eV. Those runs had no spin. It passed by those of the host's hops that the potential, corrected by the case's DFT results, put about 0.3 eV or more under their route's top. Hops in which atoms pass from site to site in a ring round the cell, or that take an antisite about half its width from the rest of the defect, were left out. Each relaxed hop was traced from end to end, in steps that move no atom by more than about 1 Å, so a short one may have no points but its ends and its top. No frequencies were calculated. Each energy is a single point on 27 k-points, with a search for lower electronic states, extrapolated from a smearing of 0.15 eV. There the program solves a few k-points and interpolates to the rest, and the search's trials take a coarser mesh. The other methods are such single points on r²SCAN's deciding structures, on 27 k-points, scaled to their own volume of TiSi2: PBEsol (330 eV, lengths × 0.996) and RPBE (330 eV, lengths × 1.0114). Lengths, charges and moments are r²SCAN's. A route is a chain of hops that carries Mg on without end, at least partly along the named direction, and its migration barrier is its highest point over that defect's lowest form. A guest and its vacancy or extra atom travel together, within about half the cell's width, so routes on which they part are left out. Of the host's atoms only Si was sent from site to site, so forms and routes with antisites weren't sought, though any that turned up count. They could raise or lower the barrier. Each migration barrier counts from the lowest state in its own cell, so where the boundary binds the mover it can have a higher one than the crystal and still carry more.", "known_errors": "In random cases without a gap, a second search, twice as hard and on another potential, changed the easiest direction's value by 0.03 eV on average (2% of the mean value), and by over 0.1 eV in 4 of 32, and the other direction's by 0.02 eV on average (1% of the mean value), and by over 0.1 eV in 3 of 32. In tests, mostly of metals' grain boundaries, a new search in a cell of about twice the area changed the easiest direction's value by 0.15 eV on average (8% of the mean value), and by over 0.1 eV in 7 of 12, and the other direction's by 0.13 eV on average (6% of the mean value), and by over 0.1 eV in 3 of 11. One ordered boundary or interface at 0 K isn't a real one, which is more disordered and has many routes. ", "lab_check": "Too few measurements could be compared to pass or fail our migration barriers in conducting compounds. The mean error of r²SCAN was 1.56 eV for 3 loosely measured activation energies of guests in films of TiN (205% of their size, with all of ours too high). Such measurements disagree widely, and a film may have open gaps between its grains.", "clean_boundary": {"method": "r²SCAN", "crystal": "C54", "disorientation_deg": 66.71, "energy_J_m2": 0.543, "excess_volume_A": -0.03, "work_of_separation_J_m2": 3.09, "roomiest_hole_radius_A": 1.89, "roomiest_hole_radius_in_the_bulk_A": 1.74, "repeat_in_coincidence_cells": 1, "found_by": "A search of 1,175 trials on interatomic potentials, ranked by the learned PET-MAD, varied the grains' slide, the boundary's number of atoms and its repeat, at the crystal's composition. r²SCAN relaxed the lowest candidates, and this is the lowest of those that ended soundly, or the simplest that ties with it."}, "in_the_perfect_crystal": [{"defect": "Mg in place of Si, with one Si vacancy", "searched": {"PET-MAD": {"starts": 48, "forms": 23, "paths": 92}, "r²SCAN": {"forms": 5, "paths": 5, "further_tops_looked_at": 5}}, "forms": [{"form": "A", "Mg": {"neighbours_A": {"Ti": [2.65, 2.76, 2.78, 2.85, 2.9], "Si": [2.68, 2.69, 2.74, 2.85, 2.89, 2.99, 3.21, 3.34]}, "next_atom_beyond_those_A": 4.0, "Voronoi_volume_A3": 16.8, "from_the_nearest_Si_site_A": 0.23, "Bader_charge_e": 1.53}, "emptiest_Si_site_before_it_was_emptied": {"neighbours_A": {"Si": [2.52, 2.52, 2.67, 2.79, 2.79, 3.19, 3.19, 3.19, 3.19], "Ti": [2.55, 2.55, 2.74, 2.74, 2.78]}, "next_atom_beyond_those_A": 4.18, "Voronoi_volume_A3": 13.9}, "nearest_atom_to_that_site_now_A": 2.29, "Mg_to_that_A": 2.29, "over_the_lowest_form_eV": {"r²SCAN": 0.0}}, {"form": "B", "Mg": {"neighbours_A": {"Si": [2.56, 2.57, 2.84, 2.84, 3.0, 3.0, 3.27, 3.27], "Ti": [2.71, 2.71, 2.74, 2.74, 3.05]}, "next_atom_beyond_those_A": 3.96, "Voronoi_volume_A3": 16.4, "from_the_nearest_Si_site_A": 0.24, "Bader_charge_e": 1.53}, "emptiest_Si_site_before_it_was_emptied": {"neighbours_A": {"Si": [2.52, 2.52, 2.67, 2.79, 2.79, 3.19, 3.19, 3.19, 3.19], "Ti": [2.55, 2.55, 2.74, 2.74, 2.78]}, "next_atom_beyond_those_A": 4.18, "Voronoi_volume_A3": 13.9}, "nearest_atom_to_that_site_now_A": 2.44, "Mg_to_that_A": 2.44, "over_the_lowest_form_eV": {"r²SCAN": 0.32}}, {"form": "C", "Mg": {"neighbours_A": {"Si": [2.6, 2.61, 2.75, 2.75, 2.75, 3.1, 3.12, 3.13, 3.13], "Ti": [2.66, 2.66, 2.81, 2.81, 2.87]}, "next_atom_beyond_those_A": 4.19, "Voronoi_volume_A3": 14.7, "from_the_nearest_Si_site_A": 0.01, "Bader_charge_e": 1.54}, "emptiest_Si_site_before_it_was_emptied": {"neighbours_A": {"Si": [2.52, 2.52, 2.67, 2.79, 2.79, 3.19, 3.19, 3.19, 3.19], "Ti": [2.55, 2.55, 2.74, 2.74, 2.78]}, "next_atom_beyond_those_A": 4.18, "Voronoi_volume_A3": 13.9}, "nearest_atom_to_that_site_now_A": 2.52, "Mg_to_that_A": 5.32, "over_the_lowest_form_eV": {"r²SCAN": 0.37}}, {"form": "D", "Mg": {"neighbours_A": {"Si": [2.61, 2.61, 2.74, 2.75, 2.77, 3.1, 3.12, 3.12, 3.15], "Ti": [2.66, 2.66, 2.81, 2.82, 2.87]}, "next_atom_beyond_those_A": 4.19, "Voronoi_volume_A3": 14.8, "from_the_nearest_Si_site_A": 0.01, "Bader_charge_e": 1.53}, "emptiest_Si_site_before_it_was_emptied": {"neighbours_A": {"Si": [2.52, 2.52, 2.67, 2.79, 2.79, 3.19, 3.19, 3.19, 3.19], "Ti": [2.55, 2.55, 2.74, 2.74, 2.78]}, "next_atom_beyond_those_A": 4.18, "Voronoi_volume_A3": 13.9}, "nearest_atom_to_that_site_now_A": 2.53, "Mg_to_that_A": 4.76, "over_the_lowest_form_eV": {"r²SCAN": 0.41}}], "main_hops": [{"hop": 1, "between_forms": ["B", "B"], "atoms_that_move_A": [["Mg", 2.2]], "Mg_at_the_top": {"neighbours_A": {"Ti": [2.57, 2.57], "Si": [2.61, 2.61, 2.62, 2.62]}, "next_atom_beyond_those_A": 3.15, "Voronoi_volume_A3": 17.5, "Bader_charge_e": 1.5}, "top_over_its_two_ends_eV": {"r²SCAN": [0.23, 0.23]}, "top_over_the_lowest_form_eV": {"r²SCAN": 0.56}}, {"hop": 2, "between_forms": ["A", "one that isn't listed"], "atoms_that_move_A": [["Si", 2.65]], "Si_at_the_top": {"neighbours_A": {"Mg": [2.43], "Si": [2.43], "Ti": [2.48, 2.5, 2.6, 2.75]}, "next_atom_beyond_those_A": 3.27, "Voronoi_volume_A3": 17.0, "Bader_charge_e": -1.14}, "top_over_the_lowest_form_eV": {"r²SCAN": 1.04}}, {"hop": 3, "between_forms": ["D", "C"], "atoms_that_move_A": [["Si", 2.56]], "Si_at_the_top": {"neighbours_A": {"Ti": [2.44, 2.45], "Si": [2.61, 2.62, 2.66, 2.68]}, "next_atom_beyond_those_A": 3.21, "Voronoi_volume_A3": 17.4, "Bader_charge_e": -0.5}, "top_over_its_two_ends_eV": {"r²SCAN": [0.7, 0.74]}, "top_over_the_lowest_form_eV": {"r²SCAN": 1.1}}], "lowest_route_in_any_direction": {"hops_in_a_repeat": 20, "repeat_A": 4.75, "highest_hop": 3, "migration_barrier_eV": {"r²SCAN": 1.1, "PBEsol": 1.14, "RPBE": 1.01}}}], "at_the_boundary": [{"defect": "Mg in place of Si, with one Si vacancy", "searched": {"PET-MAD": {"starts": 292, "forms": 270, "paths": 562}, "r²SCAN": {"forms": 32, "paths": 26, "further_tops_looked_at": 21}}, "forms": [{"form": "A", "Mg": {"height_A": 0.74, "neighbours_A": {"Si": [2.53, 2.76, 2.84, 2.89, 2.94, 3.03, 3.19], "Ti": [2.66, 2.9, 2.97, 3.01, 3.05]}, "next_atom_beyond_those_A": 3.47, "Voronoi_volume_A3": 17.9, "from_the_nearest_Si_site_A": 0.55, "Bader_charge_e": 1.54}, "emptiest_Si_site_before_it_was_emptied": {"height_A": 0.45, "neighbours_A": {"Si": [2.45, 2.54, 2.56, 2.61, 2.94, 2.98], "Ti": [2.57, 2.67, 2.69, 2.73]}, "next_atom_beyond_those_A": 3.15, "Voronoi_volume_A3": 14.1}, "nearest_atom_to_that_site_now_A": 2.0, "Mg_to_that_A": 2.0, "over_the_lowest_form_eV": {"r²SCAN": 0.0}}, {"form": "B", "Mg": {"height_A": 0.64, "neighbours_A": {"Ti": [2.66, 2.72, 3.12, 3.27], "Si": [2.72, 2.72, 2.73, 2.73, 2.81, 2.84]}, "next_atom_beyond_those_A": 3.37, "Voronoi_volume_A3": 17.9, "from_the_nearest_Si_site_A": 0.88, "Bader_charge_e": 1.54}, "emptiest_Si_site_before_it_was_emptied": {"height_A": 0.92, "neighbours_A": {"Si": [2.45, 2.53, 2.54, 2.76, 2.92], "Ti": [2.51, 2.55, 2.65, 2.81]}, "next_atom_beyond_those_A": 3.17, "Voronoi_volume_A3": 14.2}, "nearest_atom_to_that_site_now_A": 1.66, "Mg_to_that_A": 1.66, "over_the_lowest_form_eV": {"r²SCAN": 0.39}}, {"form": "C", "Mg": {"height_A": 0.85, "neighbours_A": {"Si": [2.56, 2.57, 2.59, 2.77, 2.81, 3.08, 3.15, 3.19], "Ti": [2.65, 2.73, 2.82, 2.91, 3.19]}, "next_atom_beyond_those_A": 3.74, "Voronoi_volume_A3": 15.4, "from_the_nearest_Si_site_A": 0.15, "Bader_charge_e": 1.53}, "emptiest_Si_site_before_it_was_emptied": {"height_A": 1.54, "neighbours_A": {"Si": [2.42, 2.61, 2.92, 2.94, 2.96], "Ti": [2.49, 2.51, 2.57, 2.62, 2.69]}, "next_atom_beyond_those_A": 3.13, "Voronoi_volume_A3": 14.0}, "nearest_atom_to_that_site_now_A": 2.05, "Mg_to_that_A": 3.19, "over_the_lowest_form_eV": {"r²SCAN": 0.61}}, {"form": "D", "Mg": {"height_A": 0.64, "neighbours_A": {"Si": [2.56, 2.56, 2.76, 2.77, 2.91, 2.99, 3.15], "Ti": [2.75, 2.79, 2.87, 3.05]}, "next_atom_beyond_those_A": 3.31, "Voronoi_volume_A3": 17.0, "from_the_nearest_Si_site_A": 0.45, "Bader_charge_e": 1.55}, "emptiest_Si_site_before_it_was_emptied": {"height_A": 2.67, "neighbours_A": {"Si": [2.46, 2.5, 2.61, 2.78, 2.8], "Ti": [2.54, 2.55, 2.72, 2.74, 2.8]}, "next_atom_beyond_those_A": 3.16, "Voronoi_volume_A3": 13.7}, "nearest_atom_to_that_site_now_A": 2.29, "Mg_to_that_A": 2.29, "over_the_lowest_form_eV": {"r²SCAN": 0.93}}, {"form": "E", "Mg": {"height_A": 0.39, "neighbours_A": {"Si": [2.59, 2.62, 2.63, 2.65, 2.87, 2.9, 2.97], "Ti": [2.79, 2.8, 2.82, 2.84]}, "next_atom_beyond_those_A": 3.29, "Voronoi_volume_A3": 15.8, "from_the_nearest_Si_site_A": 0.23, "Bader_charge_e": 1.55}, "emptiest_Si_site_before_it_was_emptied": {"height_A": 1.12, "neighbours_A": {"Si": [2.46, 2.51, 2.55, 2.92, 3.08], "Ti": [2.56, 2.56, 2.6, 2.63, 2.71]}, "next_atom_beyond_those_A": 3.15, "Voronoi_volume_A3": 13.8}, "nearest_atom_to_that_site_now_A": 2.28, "Mg_to_that_A": 2.97, "over_the_lowest_form_eV": {"r²SCAN": 1.03}}, {"form": "F", "Mg": {"height_A": 3.06, "neighbours_A": {"Si": [2.52, 2.58, 2.75, 2.8, 2.81, 2.98, 3.24, 3.26], "Ti": [2.69, 2.7, 2.79, 2.84, 2.99]}, "next_atom_beyond_those_A": 3.96, "Voronoi_volume_A3": 15.7, "from_the_nearest_Si_site_A": 0.21, "Bader_charge_e": 1.54}, "emptiest_Si_site_before_it_was_emptied": {"height_A": 1.12, "neighbours_A": {"Si": [2.46, 2.51, 2.55, 2.92, 3.08], "Ti": [2.56, 2.56, 2.6, 2.63, 2.71]}, "next_atom_beyond_those_A": 3.15, "Voronoi_volume_A3": 13.8}, "nearest_atom_to_that_site_now_A": 2.2, "Mg_to_that_A": 2.34, "over_the_lowest_form_eV": {"r²SCAN": 1.28}}, {"form": "G", "Mg": {"height_A": 1.09, "neighbours_A": {"Si": [2.53, 2.63, 2.7, 2.75, 2.95, 3.09, 3.12, 3.33], "Ti": [2.65, 2.66, 2.69, 2.71, 2.88]}, "next_atom_beyond_those_A": 4.0, "Voronoi_volume_A3": 14.9, "from_the_nearest_Si_site_A": 0.15}, "emptiest_Si_site_before_it_was_emptied": {"height_A": 2.73, "neighbours_A": {"Si": [2.51, 2.52, 2.68, 2.72, 2.8, 3.08, 3.17, 3.17, 3.18], "Ti": [2.54, 2.59, 2.72, 2.75, 2.78]}, "next_atom_beyond_those_A": 4.15, "Voronoi_volume_A3": 13.8}, "nearest_atom_to_that_site_now_A": 2.46, "Mg_to_that_A": 3.17, "over_the_lowest_form_eV": {"r²SCAN": 2.05}}], "main_hops": [{"hop": 1, "between_forms": ["C", "B"], "atoms_that_move_A": [["Si", 2.88], ["Mg", 1.58]], "Mg_at_the_top": {"height_A": 1.03, "neighbours_A": {"Si": [2.43, 2.57, 2.67, 2.71, 2.72, 2.96, 3.11], "Ti": [2.59, 2.71, 2.74, 2.94]}, "next_atom_beyond_those_A": 3.25, "Voronoi_volume_A3": 14.9, "Bader_charge_e": 1.54}, "top_over_its_two_ends_eV": {"r²SCAN": [0.92, 1.14]}, "top_over_the_lowest_form_eV": {"r²SCAN": 1.53}}, {"hop": 2, "between_forms": ["D", "E"], "atoms_that_move_A": [["Si", 2.43]], "Si_at_the_top": {"height_A": 2.09, "neighbours_A": {"Si": [2.36, 2.44], "Ti": [2.51, 2.54, 2.93, 3.03, 3.03], "Mg": [2.68]}, "next_atom_beyond_those_A": 3.37, "Voronoi_volume_A3": 17.2, "Bader_charge_e": -0.81}, "top_over_its_two_ends_eV": {"r²SCAN": [0.73, 0.63]}, "top_over_the_lowest_form_eV": {"r²SCAN": 1.66}}, {"hop": 3, "between_forms": ["one that isn't listed", "G"], "atoms_that_move_A": [["Si", 2.68]], "Si_at_the_top": {"height_A": 2.72, "neighbours_A": {"Mg": [2.4], "Si": [2.41], "Ti": [2.47, 2.47, 2.59, 2.75]}, "next_atom_beyond_those_A": 3.22, "Voronoi_volume_A3": 16.6, "Bader_charge_e": -1.11}, "top_over_the_lowest_form_eV": {"r²SCAN": 2.43}}, {"hop": 4, "between_forms": ["one that isn't listed", "one that isn't listed"], "atoms_that_move_A": [["Mg", 2.66]], "Mg_at_the_top": {"height_A": 1.48, "neighbours_A": {"Si": [2.5, 2.54], "Ti": [2.57, 2.58, 2.59]}, "next_atom_beyond_those_A": 2.92, "Voronoi_volume_A3": 18.1, "Bader_charge_e": 1.37}, "top_over_the_lowest_form_eV": {"r²SCAN": 2.44}}, {"hop": 5, "between_forms": ["one that isn't listed", "one that isn't listed"], "atoms_that_move_A": [["Si", 2.58]], "Si_at_the_top": {"height_A": 2.88, "neighbours_A": {"Ti": [2.44, 2.49], "Si": [2.46, 2.7, 2.72], "Mg": [2.71]}, "next_atom_beyond_those_A": 3.12, "Voronoi_volume_A3": 17.5, "Bader_charge_e": -0.85}, "top_over_the_lowest_form_eV": {"r²SCAN": 2.48}}, {"hop": 6, "between_forms": ["F", "G"], "atoms_that_move_A": [["Si", 2.57], ["Mg", 2.46]], "Mg_at_the_top": {"height_A": 1.03, "neighbours_A": {"Si": [2.56, 2.59, 2.67, 2.71, 2.92, 3.03, 3.1, 3.29], "Ti": [2.62, 2.64, 2.69, 2.73, 2.95]}, "next_atom_beyond_those_A": 3.98, "Voronoi_volume_A3": 14.6, "Bader_charge_e": 1.52}, "top_over_its_two_ends_eV": {"r²SCAN": [1.2, 0.43]}, "top_over_the_lowest_form_eV": {"r²SCAN": 2.48}}], "lowest_route_along_[10-1]": {"hops_in_a_repeat": 16, "repeat_A": {"[10-1]": 4.88, "normal to [10-1]": 0.0}, "highest_hop": 2, "migration_barrier_eV": {"r²SCAN": 1.66, "PBEsol": 1.71, "RPBE": 1.52}}, "lowest_route_along_the_normal_to_[10-1]": {"hops_in_a_repeat": 20, "repeat_A": {"[10-1]": 1.38, "normal to [10-1]": 7.48}, "highest_hop": 6, "migration_barrier_eV": {"r²SCAN": 2.48, "PBEsol": 2.55, "RPBE": 2.32}}}], "result": {"in the perfect crystal": {"migration_barrier_eV": {"r²SCAN": 1.1, "PBEsol": 1.14, "RPBE": 1.01}}, "along [10-1]": {"migration_barrier_eV": {"r²SCAN": 1.66, "PBEsol": 1.71, "RPBE": 1.52}}, "along the normal to [10-1]": {"migration_barrier_eV": {"r²SCAN": 2.48, "PBEsol": 2.55, "RPBE": 2.32}}, "segregation_energy_eV_negative_if_bound": {"r²SCAN": -1.77, "PBEsol": -1.82, "RPBE": -1.62}, "easiest_top_over_the_lowest_state_in_the_perfect_crystal_eV": {"r²SCAN": -0.12, "PBEsol": -0.11, "RPBE": -0.1}, "easiest_direction_less_the_perfect_crystal_eV": {"r²SCAN": 0.56, "PBEsol": 0.57, "RPBE": 0.51}, "agreement": "The methods agree on the sign. In r²SCAN, PBEsol and RPBE the migration barrier is higher along the boundary. They span 0.06 eV, or 11% of the largest.", "with_the_segregation_energy_counted": {"about": "That difference plus the segregation energy is the change in the activation energy of the flux that this defect carries, while it's dilute and in equilibrium with the perfect crystal. A strongly bound one soon fills its sites, and then gains less. Another defect may carry more.", "easiest_direction_less_the_perfect_crystal_eV": {"r²SCAN": -1.22, "PBEsol": -1.25, "RPBE": -1.11}, "agreement": "The methods agree on the sign. In r²SCAN, PBEsol and RPBE that flux has a lower activation energy along the boundary. They span 0.14 eV, or 11% of the largest."}, "log10_rates": {"about": "The common logarithm of (kT/h) exp(−E/kT), per second, with that migration barrier as E. The prefactor is assumed, and entropies and correlation are left out, so it may be off by a few powers of ten. It's for a defect that is already there.", "at_100_C": {"easiest direction": {"r²SCAN": -9.5, "PBEsol": -10.2, "RPBE": -7.6, "spread": 2.6}, "perfect crystal": {"r²SCAN": -2.0, "PBEsol": -2.5, "RPBE": -0.8, "spread": 1.7}}, "at_400_C": {"easiest direction": {"r²SCAN": 0.7, "PBEsol": 0.3, "RPBE": 1.8, "spread": 1.5}, "perfect crystal": {"r²SCAN": 4.9, "PBEsol": 4.6, "RPBE": 5.6, "spread": 1.0}}}}, "structures": {"of": "Mg in place of Si, with one Si vacancy, at the boundary, relaxed in r²SCAN", "cell_A": [[6.2638, 7.4844, 0.0], [-3.5063, 7.4844, 0.0], [0.0, 0.0, 27.4326]], "boundary_at_z_A": 13.72, "symbols": "Ti Ti Ti Ti Ti Ti Ti Ti Si Si Si Si Si Si Si Si Si Si Si Si Si Si Si Si Ti Ti Ti Ti Ti Ti Ti Ti Ti Ti Ti Ti Ti Ti Ti Ti Ti Ti Ti Ti Ti Ti Ti Ti Ti Ti Ti Ti Ti Ti Ti Ti Ti Ti Ti Ti Ti Ti Ti Ti Si Si Si Si Si Si Si Si Si Si Si Si Si Si Si Si Si Si Si Si Si Si Si Si Si Si Si Si Si Si Si Si Si Si Si Si Si Si Si Si Si Si Si Si Si Si Si Si Si Si Si Si Si Si Si Si Si Si Si Si Si Si Si Si Si Si Si Si Si Si Si Si Si Si Si Si Si Si Mg", "lowest_form_A": [[1.4, 2.96, 0.41], [2.74, 5.87, 0.96], [4.99, 6.91, 25.63], [3.79, 4.06, 26.09], [2.78, 10.45, 0.41], [4.12, 13.36, 0.96], [6.37, 14.4, 25.63], [5.17, 11.55, 26.09], [5.22, 5.35, 0.4], [2.6, 0.58, 0.45], [0.2, 0.77, 0.92], [3.83, 3.39, 1.12], [1.33, 4.38, 25.55], [2.51, 1.89, 25.68], [2.54, 6.44, 25.9], [4.92, 1.69, 26.01], [6.6, 12.84, 0.4], [3.98, 8.06, 0.45], [1.58, 8.26, 0.92], [5.21, 10.88, 1.12], [2.71, 11.86, 25.55], [3.89, 9.37, 25.68], [3.92, 13.92, 25.9], [6.3, 9.17, 26.01], [5.13, 6.96, 2.62], [5.02, 2.36, 3.23], [2.58, 3.5, 4.98], [3.85, 6.36, 5.53], [0.04, -0.0, 7.25], [1.3, 2.87, 7.83], [3.74, 3.98, 9.51], [5.0, 6.85, 10.11], [1.21, 0.52, 11.83], [2.44, 3.38, 12.41], [4.82, 4.47, 14.09], [3.51, 1.59, 14.75], [1.2, 0.64, 16.56], [1.26, 5.15, 16.94], [3.7, 4.02, 18.73], [2.42, 1.15, 19.26], [6.22, 7.48, 21.0], [4.96, 4.61, 21.55], [2.51, 3.47, 23.25], [1.23, 0.61, 23.87], [6.5, 14.44, 2.62], [6.4, 9.85, 3.23], [3.96, 10.98, 4.98], [5.23, 13.85, 5.54], [1.41, 7.48, 7.25], [2.68, 10.34, 7.81], [5.12, 11.48, 9.54], [6.39, 14.34, 10.15], [2.6, 8.01, 11.88], [3.83, 10.87, 12.37], [6.26, 11.92, 14.12], [4.88, 9.18, 14.66], [2.53, 8.02, 16.33], [2.66, 12.63, 16.97], [5.06, 11.51, 18.69], [3.8, 8.62, 19.26], [7.61, 14.97, 20.99], [6.34, 12.09, 21.56], [3.89, 10.96, 23.25], [2.61, 8.1, 23.87], [2.57, 1.94, 2.66], [1.44, 4.49, 2.73], [3.88, 4.82, 3.23], [2.68, 7.35, 3.29], [1.41, 5.97, 4.96], [3.76, 1.01, 5.0], [1.31, 1.35, 5.5], [5.03, 3.88, 5.56], [3.74, 2.47, 7.2], [2.58, 5.01, 7.28], [5.02, 5.34, 7.79], [2.47, 0.39, 7.86], [2.56, 6.46, 9.52], [4.9, 1.5, 9.55], [2.46, 1.86, 10.08], [1.3, 4.37, 10.14], [4.89, 3.01, 11.83], [3.71, 5.56, 11.94], [3.66, 0.93, 12.27], [1.28, 5.76, 12.31], [1.08, 2.0, 14.2], [3.71, 6.89, 14.16], [2.43, 4.08, 14.85], [3.74, 5.56, 16.34], [4.83, 3.02, 16.46], [2.42, 2.72, 17.01], [3.62, 0.15, 17.01], [4.87, 1.53, 18.7], [2.52, 6.48, 18.72], [4.97, 6.16, 19.22], [1.24, 3.63, 19.3], [2.52, 5.02, 20.94], [3.68, 2.47, 21.02], [1.24, 2.13, 21.52], [3.78, 7.09, 21.58], [3.67, 0.99, 23.25], [1.36, 5.96, 23.28], [3.81, 5.6, 23.77], [4.95, 3.08, 23.84], [3.95, 9.42, 2.66], [2.82, 11.98, 2.73], [5.26, 12.3, 3.23], [4.06, 14.84, 3.29], [2.79, 13.45, 4.96], [5.14, 8.5, 5.0], [2.69, 8.83, 5.5], [6.41, 11.36, 5.57], [5.13, 9.95, 7.21], [3.96, 12.48, 7.28], [6.4, 12.84, 7.8], [3.85, 7.87, 7.86], [3.95, 13.95, 9.52], [6.28, 8.99, 9.56], [3.83, 9.35, 10.05], [2.67, 11.84, 10.1], [6.29, 10.48, 11.86], [5.11, 13.02, 11.93], [5.04, 8.41, 12.21], [2.66, 13.22, 12.18], [2.39, 9.6, 14.12], [7.41, 14.22, 14.58], [3.79, 11.6, 14.84], [5.09, 13.15, 16.29], [6.22, 10.49, 16.48], [3.78, 10.18, 16.93], [5.01, 7.62, 16.91], [6.22, 9.02, 18.7], [3.91, 13.97, 18.76], [6.35, 13.63, 19.24], [2.64, 11.1, 19.29], [3.9, 12.49, 20.94], [5.06, 9.96, 21.02], [2.62, 9.61, 21.52], [5.16, 14.57, 21.58], [5.05, 8.48, 23.25], [2.74, 13.44, 23.28], [5.19, 13.08, 23.77], [6.33, 10.57, 23.84], [6.58, 6.76, 14.46]], "top_of_the_easiest_route_A": [[1.4, 2.96, 0.41], [2.74, 5.87, 0.96], [4.99, 6.91, 25.63], [3.79, 4.06, 26.09], [2.78, 10.45, 0.41], [4.12, 13.36, 0.96], [6.37, 14.4, 25.63], [5.17, 11.55, 26.09], [5.22, 5.35, 0.4], [2.6, 0.58, 0.45], [0.2, 0.77, 0.92], [3.83, 3.39, 1.12], [1.33, 4.38, 25.55], [2.51, 1.89, 25.68], [2.54, 6.44, 25.9], [4.92, 1.69, 26.01], [6.6, 12.84, 0.4], [3.98, 8.06, 0.45], [1.58, 8.26, 0.92], [5.21, 10.88, 1.12], [2.71, 11.86, 25.55], [3.89, 9.37, 25.68], [3.92, 13.92, 25.9], [6.3, 9.17, 26.01], [5.16, 6.97, 2.62], [5.05, 2.38, 3.22], [2.64, 3.52, 4.98], [3.91, 6.39, 5.52], [0.13, 0.04, 7.25], [1.4, 2.9, 7.8], [3.85, 4.05, 9.5], [5.13, 6.91, 10.15], [1.41, 0.56, 11.8], [2.54, 3.4, 12.45], [5.02, 4.3, 14.03], [3.35, 1.64, 14.76], [1.03, 0.48, 16.37], [1.12, 5.14, 17.01], [3.59, 3.97, 18.68], [2.32, 1.11, 19.28], [6.16, 7.45, 20.98], [4.9, 4.58, 21.56], [2.48, 3.46, 23.25], [1.2, 0.6, 23.88], [6.53, 14.46, 2.62], [6.43, 9.86, 3.22], [4.02, 11.01, 4.98], [5.29, 13.87, 5.52], [1.5, 7.51, 7.23], [2.78, 10.39, 7.79], [5.24, 11.53, 9.51], [6.51, 14.39, 10.19], [2.76, 8.04, 11.72], [3.9, 10.87, 12.41], [6.24, 11.95, 14.14], [4.79, 9.02, 14.78], [2.37, 8.02, 16.47], [2.5, 12.56, 16.94], [4.98, 11.45, 18.73], [3.71, 8.59, 19.28], [7.55, 14.94, 21.0], [6.28, 12.07, 21.56], [3.86, 10.94, 23.25], [2.58, 8.08, 23.87], [2.6, 1.94, 2.67], [1.47, 4.5, 2.73], [3.91, 4.83, 3.22], [2.71, 7.36, 3.28], [1.47, 5.99, 4.95], [3.82, 1.04, 5.0], [1.38, 1.38, 5.5], [5.09, 3.91, 5.55], [3.84, 2.5, 7.2], [2.67, 5.04, 7.28], [5.12, 5.4, 7.77], [2.57, 0.42, 7.85], [2.68, 6.51, 9.47], [5.02, 1.55, 9.52], [2.6, 1.93, 10.06], [1.42, 4.43, 10.15], [5.01, 3.06, 11.71], [3.85, 5.49, 11.83], [3.88, 1.06, 12.32], [1.43, 5.84, 12.41], [0.92, 2.0, 14.03], [5.95, 6.61, 14.75], [3.26, 4.47, 15.81], [4.84, 2.87, 16.49], [2.22, 2.62, 17.0], [3.44, 0.11, 17.09], [4.76, 1.5, 18.72], [2.46, 6.44, 18.7], [4.87, 6.12, 19.18], [1.15, 3.58, 19.31], [2.46, 4.98, 20.93], [3.62, 2.45, 21.02], [1.18, 2.1, 21.54], [3.73, 7.06, 21.58], [3.64, 0.98, 23.26], [1.33, 5.94, 23.28], [3.78, 5.59, 23.77], [4.92, 3.07, 23.84], [3.98, 9.43, 2.67], [2.85, 11.98, 2.73], [5.29, 12.32, 3.22], [4.09, 14.85, 3.28], [2.85, 13.48, 4.96], [5.2, 8.52, 5.0], [2.76, 8.86, 5.48], [6.47, 11.39, 5.56], [5.22, 9.99, 7.21], [4.05, 12.53, 7.29], [6.5, 12.88, 7.79], [3.94, 7.91, 7.83], [4.07, 14.0, 9.51], [6.41, 9.05, 9.55], [3.97, 9.41, 10.04], [2.8, 11.91, 10.09], [6.38, 10.55, 11.77], [5.22, 13.04, 11.96], [5.23, 8.49, 12.33], [2.8, 13.31, 12.34], [2.31, 9.28, 14.02], [4.87, 14.4, 14.13], [7.15, 14.18, 14.88], [3.84, 11.48, 14.88], [4.96, 13.0, 16.39], [6.14, 10.48, 16.42], [3.74, 10.1, 16.99], [4.85, 7.53, 17.0], [6.14, 8.95, 18.65], [3.8, 13.92, 18.73], [6.26, 13.59, 19.26], [2.52, 11.08, 19.3], [3.83, 12.47, 20.94], [5.0, 9.92, 21.02], [2.56, 9.59, 21.53], [5.1, 14.55, 21.6], [5.01, 8.46, 23.24], [2.7, 13.43, 23.28], [5.16, 13.07, 23.78], [6.3, 10.55, 23.85], [3.4, 6.62, 14.21]]}, "run_times": ["search for forms and paths on the learned potential PET-MAD (143 atoms): 2,571 s on 16 vCPUs (AMD EPYC).", "r²SCAN relaxations of forms, paths and saddles in the DFT code, 17 runs (143 atoms): 9 to 126 s each on one H100.", "force constants on the learned potential PET-MAD, from which DFT's optimiser starts, 12 runs (143 atoms): 37 to 245 s each on 8 vCPUs (AMD EPYC, Intel Xeon).", "search for forms and paths on the learned potential PET-MAD, 16 runs (95 to 143 atoms): 3 to 426 s each on 8 vCPUs (AMD EPYC, Intel Xeon).", "r²SCAN single point, with a search for lower electronic states, in the DFT code, 13 runs (143 atoms): 28 to 42 s each on one H100.", "PBEsol stresses of the perfect crystal, for its lattice, in the DFT code (6 atoms): 76 s on 16 vCPUs (AMD EPYC).", "PBEsol single point, with a search for lower electronic states, in the DFT code, 4 runs (143 atoms): 18 to 21 s each on one H100.", "RPBE stresses of the perfect crystal, for its lattice, in the DFT code (6 atoms): 59 s on 16 vCPUs (AMD EPYC).", "RPBE single point, with a search for lower electronic states, in the DFT code, 4 runs (143 atoms): 18 to 22 s each on one H100.", "r²SCAN single point, with a search for lower electronic states, in the DFT code (144 atoms): 28 s on one H200.", "PBEsol single point, with a search for lower electronic states, in the DFT code (144 atoms): 19 s on one H200.", "RPBE single point, with a search for lower electronic states, in the DFT code (144 atoms): 22 s on one H200.", "r²SCAN relaxations of forms, paths and saddles in the DFT code, 9 runs (95 atoms): 100 to 476 s each on 8 vCPUs (AMD EPYC 9755).", "r²SCAN single point, with a search for lower electronic states, in the DFT code, 8 runs (95 to 96 atoms): 278 to 641 s each on 8 vCPUs (AMD EPYC, AMD EPYC 9755).", "PBEsol single point, with a search for lower electronic states, in the DFT code, 3 runs (95 to 96 atoms): 115 to 237 s each on 8 vCPUs (AMD EPYC, AMD EPYC 9755).", "RPBE single point, with a search for lower electronic states, in the DFT code, 3 runs (95 to 96 atoms): 99 to 361 s each on 8 vCPUs (AMD EPYC, AMD EPYC 9755)."]}